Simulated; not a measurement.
{"material": "I-42d ZnSnAs₂(110) on R-3m RbPrSe₂(10-11)", "family": "junctions of semiconductors and insulators", "design": {"substrate": "RbPrSe2", "film": "ZnSnAs2", "fit": 1}, "method": "One abrupt interface between two stoichiometric slabs in vacuum, at 0 K, with the film strained to the substrate. Indices are on the axes of each space group's standard setting. Each crystal was relaxed beforehand in r²SCAN+rVV10 in VASP. The learned potential PET-MAD ranked its faces and endings, and with D3 chose the arrangement, and but for magnetic metals and some other magnets set the film's thinning and inner displacements and each slab's far face, which DFT holds as they are. r²SCAN+rVV10 in our DFT code (PAW, 480 eV, dipole correction) relaxed up to 6 Å on each side of the interface, and the same atoms of each slab alone, for up to three pairs of endings. The values are those of the pair with the highest work of separation less the cost of its two cuts, which is the potential's less what the bare slabs gain in DFT. Band edges are those of the unstrained bulk crystals in HSE06, plus any spin–orbit shift from r²SCAN in VASP, lined up by the atoms' potentials in each slab's middle, and followed to the interface along any field there.", "check_against_measurements": {"summary": "The valence offsets were compared with published measurements on 103 pairs, whatever face was measured, and the conduction offsets on 40, many of them derived from measured gaps. They were 0.91 and 0.93 eV off (root mean square). Half of the valence offsets were within 0.38 eV, but 19 missed by over 1 eV, and the worst by 3.9 eV. Sorted afterwards, those with a face that is said to be made neutral by a partly filled plane, or with a warning of a field, did no better than predicting no change, and those with a gap of over 6 eV were about 1.2 eV off. The work and the dipole are unchecked. About a fifth of the library was added after this comparison: most of its magnets, ordered alloys and semimetals, every crystal of over 24 atoms, and those with Pr, Nd or a noble gas.", "properties": {"valence offset": {"bar": "missed, with a mean error in a change of 0.92 eV, against a bar of 0.35 and 1.76 for predicting no change", "least_change_taken_as_resolved": "0.95 eV"}, "conduction offset": {"bar": "missed, with a mean error in a change of 0.70 eV, against a bar of 0.35 and 1.42 for predicting no change", "least_change_taken_as_resolved": "0.95 eV"}}}, "known_limit": "Our DFT code often warns that a k-mesh, which is shifted off Γ, lacks the crystal's symmetry. For 107 bulk crystals with that warning, the HSE06 gaps were within 0.1 eV of VASP's. Its effect on the slabs is untested.", "warnings": ["The 4f electrons of Pr are held in the core, as for a trivalent atom, by pslibrary's PAW files with an added f projector that was set by agreement with VASP.", "In real RbPrSe₂, 4f levels can lie inside this gap, which may then be narrower, and neither code has them.", "Nothing tests how far the two crystals would react in time, or whether this interface could be grown. Other faces, endings or oxygen contents can give very different values."], "caution": "Some of these results are doubtful; see the notes after them.", "substrate": {"formula": "RbPrSe2", "space_group": "R-3m", "lattice_lengths_A": [4.378, 4.378, 23.768], "face": "(10-11)", "cells_in_the_ending": 2, "outer_planes_before_relaxing": "Rb, Se₂ at 0.9 Å, Pr₂ at 1.9 Å, Se₂ at 2.9 Å", "on_the_relaxed_bare_face": "each element's outermost atom lies at a depth of 0.0 Å for Rb, 0.9 Å for Se and 2.1 Å for Pr", "hse06_gap_eV": 2.51, "r2scan_rvv10_gap_without_spin_orbit_coupling_eV": 2.19, "spin_orbit_coupling_included": true, "bare_ionisation_energy_eV": 4.67, "bare_electron_affinity_eV": 2.15}, "film": {"formula": "ZnSnAs2", "space_group": "I-42d", "lattice_lengths_A": [5.851, 5.851, 11.709], "face": "(110)", "cells_in_the_ending": 1, "outer_planes_before_relaxing": "ZnSnAs₂, ZnSnAs₂ at 2.2 Å", "on_the_relaxed_bare_face": "each element's outermost atom lies at a depth of 0.0 Å for As, 0.7 Å for Sn and 0.8 Å for Zn", "note": "The lattice lengths are the unstrained crystal's, and the bare levels the strained film's.", "hse06_gap_eV": 0.64, "r2scan_rvv10_gap_without_spin_orbit_coupling_eV": 0.35, "spin_orbit_coupling_included": true, "bare_ionisation_energy_eV": 5.08, "bare_electron_affinity_eV": 4.44}, "fit": "3 cells of ZnSnAs₂(110) on 4 of RbPrSe₂(10-11), with [1-10] along [01-1-1], in 140.5 Å² and 212 atoms; the film is strained by +0.9% and −4.2% in the plane and +1.7% along its normal", "values": {"valence_offset_eV": 1.41, "conduction_offset_eV": -0.46, "work_of_separation_J_per_m2": 0.44, "shortest_distance_across_A": 2.56, "interface_dipole_eV": 1.83, "alignment": "straddling (type I), with the lower conduction edge in ZnSnAs₂ and the higher valence edge in ZnSnAs₂"}, "standard_errors": {}, "definitions": {"valence_offset_eV": "The film's valence edge less the substrate's.", "conduction_offset_eV": "The film's conduction edge less the substrate's.", "work_of_separation_J_per_m2": "The energy to part the interface into two relaxed slabs, with the film still strained.", "shortest_distance_across_A": "The shortest distance between an atom of the substrate and one of the film.", "interface_dipole_eV": "How far joining raises the film's levels against the substrate's, from where a common vacuum level puts them."}, "search": ["the learned potential PET-MAD, with D3's dispersion, relaxed 32 placings, and has a work of separation of 0.48 J/m² for this one", "RbPrSe₂(10-11) is made neutral by a partly filled outer plane, and ends, before relaxing and in 2 cells of its face, in Rb, Se₂ at 0.9 Å, Pr₂ at 1.9 Å, Se₂ at 2.9 Å", "ZnSnAs₂ ends, before relaxing and in one cell of its face, in ZnSnAs₂, ZnSnAs₂ at 2.2 Å", "the potential has no spin, and was given La in place of Pr"], "other_endings": [], "bonding": "shortest distance across 2.56 Å (Zn–Se, the film's atom first); contacts within 1.17 times their covalent radii and 0.7 Å of both atoms' shortest: Zn–Se 0.7 per nm² at 2.56 Å, Sn–Se 1.4 per nm² at 2.64–2.69 Å, As–Pr 1.4 per nm² at 3.20–3.26 Å, Zn–Rb 1.4 per nm² at 3.24–3.30 Å, As–Rb 4.3 per nm² at 3.28–3.87 Å", "structure": {"cell_A": [[-2.189, 8.023, 0.0], [-15.322, -8.023, 0.0], [0.0, 0.0, 56.0]], "symbols": "Rb Se Se Pr Pr Se Se Rb Rb Se Se Pr Pr Se Se Rb Rb Se Se Pr Pr Se Se Rb Rb Se Se Pr Pr Se Se Rb Rb Se Se Pr Pr Se Se Rb Rb Se Se Pr Pr Se Se Rb Rb Se Se Pr Pr Se Se Rb Rb Se Se Pr Pr Se Se Rb Rb Se Se Pr Pr Se Se Rb Rb Se Se Pr Pr Se Se Rb As Zn Sn As As Zn Sn As As Zn Sn As As Zn Sn As As Zn Sn As As Zn Sn As As Zn Sn As As Zn Sn As As Zn Sn As As Zn Sn As As Zn Sn As As Zn Sn As As Zn Sn As As Zn Sn As As Zn Sn As As Zn Sn As As Zn Sn As As Zn Sn As As Zn Sn As As Zn Sn As As Zn Sn As As Zn Sn As As Zn Sn As As Zn Sn As As Zn Sn As As Zn Sn As As Zn Sn As As Zn Sn As As Zn Sn As As Zn Sn As As Zn Sn As As Zn Sn As As Zn Sn As", "substrate_atoms": 80, "positions_from_the_learned_potential_A": [[-4.41, 5.21, 7.15], [-2.23, 7.54, 8.07], [-4.34, -0.42, 8.03], [-6.58, 1.02, 9.16], [-2.17, 1.11, 9.2], [-4.4, 3.04, 10.0], [-8.73, 2.97, 10.06], [-2.14, 5.52, 10.86], [-6.61, 5.54, 10.84], [-6.56, 0.04, 11.9], [-2.2, 0.04, 11.91], [-4.38, 1.92, 12.85], [-8.76, 1.92, 12.85], [-2.19, 3.72, 13.84], [-6.57, 3.72, 13.84], [-6.57, -1.79, 14.72], [-4.38, 6.23, 14.72], [-4.38, 0.72, 15.6], [-8.76, 0.72, 15.6], [-2.19, 2.52, 16.59], [-6.57, 2.52, 16.59], [-8.76, 4.32, 17.58], [-4.38, 4.32, 17.58], [-4.38, -1.19, 18.46], [-2.19, 6.83, 18.46], [-2.19, 1.31, 19.34], [-6.57, 1.31, 19.34], [-8.8, 3.11, 20.43], [-4.4, 3.13, 20.29], [-6.62, 5.01, 21.26], [-2.12, 4.89, 21.23], [-2.25, -0.51, 21.99], [-6.72, -0.54, 22.16], [-8.6, 2.11, 23.3], [-4.62, 1.91, 23.07], [-6.41, 4.19, 24.05], [-2.31, 3.45, 23.82], [-4.01, 5.66, 24.45], [-6.51, -2.26, 25.06], [-6.3, 0.9, 25.87], [-10.98, -2.81, 7.15], [-8.8, -0.48, 8.07], [-13.09, -0.42, 8.03], [-15.34, 1.02, 9.16], [-10.93, 1.11, 9.2], [-10.97, -4.98, 10.0], [-15.3, -5.05, 10.06], [-8.71, -2.5, 10.86], [-13.17, -2.48, 10.84], [-15.31, 0.04, 11.9], [-10.95, 0.04, 11.91], [-13.13, 1.92, 12.85], [-15.32, -6.1, 12.85], [-8.76, -4.3, 13.84], [-13.13, -4.3, 13.84], [-15.32, -1.79, 14.72], [-10.94, -1.79, 14.72], [-13.13, 0.72, 15.6], [-15.32, -7.31, 15.6], [-10.94, 2.52, 16.59], [-13.13, -5.5, 16.59], [-15.32, -3.7, 17.58], [-10.94, -3.7, 17.58], [-13.13, -1.19, 18.46], [-8.76, -1.19, 18.46], [-10.94, 1.31, 19.34], [-13.13, -6.71, 19.34], [-15.26, -4.92, 20.34], [-10.94, -4.92, 20.45], [-13.13, -3.18, 21.62], [-8.8, -3.14, 21.52], [-10.86, -0.64, 22.82], [-15.24, -0.66, 22.33], [-15.29, -6.29, 22.97], [-13.13, 1.86, 23.25], [-13.19, -4.6, 24.36], [-8.74, -4.35, 24.36], [-11.08, -2.93, 25.43], [-15.98, -4.21, 26.1], [-17.22, -0.26, 25.89], [-8.95, -0.69, 48.78], [-7.25, -2.38, 48.12], [-8.38, 1.77, 48.16], [-10.12, 3.46, 48.85], [-5.52, -1.79, 46.54], [-11.15, 3.15, 46.62], [-10.17, -0.9, 46.48], [-10.93, -3.38, 46.34], [-9.87, 3.36, 44.49], [-7.98, 1.8, 44.34], [-6.87, -2.2, 44.35], [-8.83, -0.47, 44.25], [-11.0, -3.15, 42.36], [-5.77, 4.47, 42.26], [-11.24, 3.14, 42.26], [-5.48, -1.99, 42.17], [-8.76, -0.66, 40.25], [-6.87, -2.22, 40.16], [-7.96, 1.8, 40.16], [-9.91, 3.54, 40.06], [-5.53, -1.81, 38.15], [-11.25, 3.13, 38.05], [-5.77, 4.48, 38.06], [-10.95, -3.33, 37.96], [-9.85, 3.35, 36.05], [-7.96, 1.79, 35.96], [-6.87, -2.21, 35.95], [-8.82, -0.47, 35.85], [-11.0, -3.15, 33.95], [-10.15, -0.88, 33.84], [-11.24, 3.14, 33.85], [-5.48, -1.99, 33.75], [-8.73, -0.71, 31.9], [-6.81, -2.21, 31.72], [-7.98, 1.76, 31.79], [-9.88, 3.55, 31.65], [-5.56, -1.83, 29.65], [-4.58, 0.42, 29.44], [-5.8, 4.42, 29.68], [-10.97, -3.32, 29.55], [-10.2, 3.19, 27.42], [-8.49, 1.73, 28.21], [-7.22, -2.39, 27.64], [-9.07, -0.52, 27.4], [-4.57, 4.66, 48.78], [-2.87, 2.97, 48.12], [-1.81, -0.9, 48.16], [-3.55, 0.78, 48.85], [-1.14, 3.56, 46.54], [-4.58, 0.47, 46.62], [-5.79, 4.45, 46.48], [-6.55, 1.97, 46.34], [-3.31, 0.68, 44.49], [-3.6, 7.15, 44.34], [-2.49, 3.15, 44.35], [-4.45, 4.88, 44.25], [-6.63, 2.2, 42.36], [-14.53, -6.23, 42.26], [-4.68, 0.46, 42.26], [-1.1, 3.35, 42.17], [-4.38, 4.69, 40.25], [-2.49, 3.13, 40.16], [-3.58, 7.15, 40.16], [-3.34, 0.87, 40.06], [-1.15, 3.54, 38.15], [-4.68, 0.46, 38.05], [-14.53, -6.22, 38.06], [-6.57, 2.02, 37.96], [-3.28, 0.68, 36.05], [-3.58, 7.14, 35.96], [-2.49, 3.14, 35.95], [-4.44, 4.88, 35.85], [-6.63, 2.2, 33.95], [-5.77, 4.47, 33.84], [-4.68, 0.46, 33.85], [-1.1, 3.35, 33.75], [-4.38, 4.69, 31.87], [-2.5, 3.13, 31.78], [-3.58, 7.15, 31.75], [-3.36, 0.85, 31.59], [-1.12, 3.65, 29.83], [-15.48, -2.14, 29.43], [-14.55, -6.16, 29.56], [-6.56, 1.95, 29.62], [-3.37, 0.67, 27.31], [-4.13, 6.96, 28.09], [-2.58, 3.08, 27.77], [-4.67, 4.69, 27.33], [-13.33, -6.03, 48.78], [-13.81, 0.3, 48.12], [-12.75, -3.58, 48.16], [-14.5, -1.89, 48.85], [-12.09, 0.89, 46.54], [-15.53, -2.2, 46.62], [-14.55, -6.25, 46.48], [-2.17, 7.32, 46.34], [-14.25, -1.99, 44.49], [-12.36, -3.55, 44.34], [-13.44, 0.47, 44.35], [-13.21, -5.82, 44.25], [-2.25, 7.55, 42.36], [-10.15, -0.88, 42.26], [-15.62, -2.21, 42.26], [-12.04, 0.68, 42.17], [-13.14, -6.01, 40.25], [-13.43, 0.46, 40.16], [-12.34, -3.55, 40.16], [-14.29, -1.81, 40.06], [-12.1, 0.86, 38.15], [-15.62, -2.22, 38.05], [-10.15, -0.87, 38.06], [-2.19, 7.37, 37.96], [-14.23, -1.99, 36.05], [-12.34, -3.55, 35.96], [-13.43, 0.47, 35.95], [-13.2, -5.82, 35.85], [-2.25, 7.55, 33.95], [-14.53, -6.23, 33.84], [-15.62, -2.21, 33.85], [-12.04, 0.68, 33.75], [-13.18, -6.01, 31.81], [-13.5, 0.45, 31.84], [-12.35, -3.55, 31.74], [-14.31, -1.82, 31.62], [-12.01, 0.92, 29.99], [-11.24, 3.18, 29.62], [-10.14, -0.89, 29.72], [-2.18, 7.35, 29.53], [-14.35, -1.89, 27.22], [-12.37, -3.33, 27.56], [-13.53, 0.38, 28.01], [-13.05, -5.78, 27.39]], "relaxed_positions_A": [[-4.41, 5.21, 7.15], [-2.23, 7.54, 8.07], [-4.34, -0.42, 8.03], [-6.58, 1.02, 9.16], [-2.17, 1.11, 9.2], [-4.4, 3.04, 10.0], [-8.73, 2.97, 10.06], [-2.14, 5.52, 10.86], [-6.61, 5.54, 10.84], [-6.56, 0.04, 11.9], [-2.2, 0.04, 11.91], [-4.38, 1.92, 12.85], [-8.76, 1.92, 12.85], [-2.19, 3.72, 13.84], [-6.57, 3.72, 13.84], [-6.57, -1.79, 14.72], [-4.38, 6.23, 14.72], [-4.38, 0.72, 15.6], [-8.76, 0.72, 15.6], [-2.19, 2.52, 16.59], [-6.57, 2.52, 16.59], [-8.76, 4.32, 17.58], [-4.38, 4.32, 17.58], [-4.38, -1.19, 18.46], [-2.19, 6.83, 18.46], [-2.19, 1.31, 19.34], [-6.57, 1.31, 19.34], [-8.81, 3.09, 20.4], [-4.4, 3.11, 20.25], [-6.62, 5.0, 21.19], [-2.13, 4.9, 21.17], [-2.28, -0.51, 22.0], [-6.72, -0.55, 22.15], [-8.62, 2.08, 23.24], [-4.61, 1.91, 23.03], [-6.43, 4.16, 23.9], [-2.32, 3.49, 23.7], [-4.05, 5.61, 24.43], [-6.49, -2.28, 25.02], [-6.29, 0.93, 25.86], [-10.98, -2.81, 7.15], [-8.8, -0.48, 8.07], [-13.09, -0.42, 8.03], [-15.34, 1.02, 9.16], [-10.93, 1.11, 9.2], [-10.97, -4.98, 10.0], [-15.3, -5.05, 10.06], [-8.71, -2.5, 10.86], [-13.17, -2.48, 10.84], [-15.31, 0.04, 11.9], [-10.95, 0.04, 11.91], [-13.13, 1.92, 12.85], [-15.32, -6.1, 12.85], [-8.76, -4.3, 13.84], [-13.13, -4.3, 13.84], [-15.32, -1.79, 14.72], [-10.94, -1.79, 14.72], [-13.13, 0.72, 15.6], [-15.32, -7.31, 15.6], [-10.94, 2.52, 16.59], [-13.13, -5.5, 16.59], [-15.32, -3.7, 17.58], [-10.94, -3.7, 17.58], [-13.13, -1.19, 18.46], [-8.76, -1.19, 18.46], [-10.94, 1.31, 19.34], [-13.13, -6.71, 19.34], [-15.26, -4.93, 20.33], [-10.95, -4.93, 20.42], [-13.13, -3.2, 21.59], [-8.79, -3.16, 21.49], [-10.88, -0.66, 22.84], [-15.25, -0.66, 22.27], [-15.29, -6.29, 22.92], [-13.12, 1.85, 23.21], [-13.16, -4.62, 24.28], [-8.76, -4.35, 24.3], [-11.08, -2.94, 25.36], [-15.99, -4.27, 26.0], [-17.25, -0.28, 25.85], [-8.93, -0.7, 48.76], [-7.23, -2.39, 48.1], [-8.36, 1.76, 48.15], [-10.1, 3.44, 48.83], [-5.51, -1.8, 46.52], [-11.14, 3.14, 46.6], [-10.16, -0.91, 46.46], [-10.91, -3.39, 46.33], [-9.86, 3.34, 44.47], [-7.96, 1.78, 44.33], [-6.86, -2.22, 44.34], [-8.81, -0.48, 44.24], [-10.99, -3.16, 42.34], [-5.76, 4.46, 42.24], [-11.23, 3.13, 42.25], [-5.46, -2.01, 42.15], [-8.74, -0.67, 40.24], [-6.85, -2.23, 40.15], [-7.95, 1.79, 40.14], [-9.9, 3.53, 40.04], [-5.52, -1.82, 38.14], [-11.23, 3.12, 38.03], [-5.76, 4.46, 38.04], [-10.93, -3.34, 37.94], [-9.84, 3.34, 36.03], [-7.95, 1.78, 35.94], [-6.85, -2.22, 35.93], [-8.8, -0.48, 35.84], [-10.99, -3.16, 33.93], [-10.14, -0.89, 33.83], [-11.23, 3.13, 33.83], [-5.46, -2.01, 33.74], [-8.73, -0.73, 31.86], [-6.8, -2.22, 31.69], [-7.97, 1.74, 31.77], [-9.87, 3.54, 31.63], [-5.55, -1.86, 29.6], [-4.55, 0.4, 29.41], [-5.8, 4.39, 29.65], [-10.97, -3.37, 29.54], [-10.21, 3.16, 27.36], [-8.5, 1.71, 28.18], [-7.22, -2.42, 27.6], [-9.07, -0.53, 27.37], [-4.56, 4.65, 48.76], [-2.86, 2.96, 48.1], [-1.8, -0.92, 48.15], [-3.54, 0.77, 48.83], [-1.13, 3.55, 46.52], [-4.57, 0.46, 46.6], [-5.78, 4.44, 46.46], [-6.53, 1.96, 46.33], [-3.29, 0.67, 44.47], [-3.59, 7.13, 44.33], [-2.48, 3.13, 44.34], [-4.44, 4.86, 44.24], [-6.61, 2.19, 42.34], [-14.51, -6.24, 42.24], [-4.66, 0.45, 42.25], [-1.08, 3.34, 42.15], [-4.37, 4.68, 40.24], [-2.48, 3.12, 40.15], [-3.57, 7.14, 40.14], [-3.33, 0.85, 40.04], [-1.14, 3.53, 38.14], [-4.66, 0.44, 38.03], [-14.51, -6.23, 38.04], [-6.56, 2.0, 37.94], [-3.27, 0.67, 36.03], [-3.57, 7.13, 35.94], [-2.47, 3.13, 35.93], [-4.42, 4.86, 35.84], [-6.61, 2.19, 33.93], [-5.76, 4.46, 33.83], [-4.66, 0.45, 33.83], [-1.08, 3.34, 33.74], [-4.38, 4.67, 31.83], [-2.47, 3.12, 31.75], [-3.57, 7.13, 31.74], [-3.35, 0.83, 31.57], [-1.09, 3.66, 29.78], [-15.42, -2.14, 29.4], [-14.54, -6.18, 29.51], [-6.56, 1.91, 29.59], [-3.34, 0.65, 27.28], [-4.11, 6.95, 28.11], [-2.56, 3.08, 27.72], [-4.65, 4.69, 27.32], [-13.31, -6.05, 48.76], [-13.8, 0.29, 48.1], [-12.74, -3.59, 48.15], [-14.48, -1.9, 48.83], [-12.08, 0.87, 46.52], [-15.51, -2.21, 46.6], [-14.54, -6.26, 46.46], [-2.16, 7.3, 46.33], [-14.24, -2.0, 44.47], [-12.34, -3.56, 44.33], [-13.42, 0.46, 44.34], [-13.19, -5.83, 44.24], [-2.23, 7.54, 42.34], [-10.14, -0.89, 42.24], [-15.61, -2.22, 42.25], [-12.03, 0.67, 42.15], [-13.12, -6.02, 40.24], [-13.42, 0.44, 40.15], [-12.32, -3.56, 40.14], [-14.28, -1.82, 40.04], [-12.08, 0.85, 38.14], [-15.61, -2.23, 38.03], [-10.13, -0.89, 38.04], [-2.18, 7.35, 37.94], [-14.22, -2.01, 36.03], [-12.33, -3.57, 35.94], [-13.42, 0.45, 35.93], [-13.18, -5.83, 35.84], [-2.23, 7.54, 33.93], [-14.51, -6.24, 33.83], [-15.61, -2.22, 33.83], [-12.03, 0.67, 33.74], [-13.19, -6.03, 31.77], [-13.51, 0.44, 31.83], [-12.35, -3.57, 31.74], [-14.29, -1.83, 31.6], [-12.02, 0.88, 29.95], [-11.22, 3.15, 29.6], [-10.15, -0.92, 29.69], [-2.15, 7.33, 29.52], [-14.3, -1.89, 27.15], [-12.37, -3.39, 27.53], [-13.51, 0.37, 27.94], [-13.06, -5.82, 27.31]], "largest_force_eV_per_A": 0.052}, "notes_on_the_results": {"warnings": ["RbPrSe₂'s bare levels, and so the dipole, are those of its partly filled plane, and may be far from a real surface's. So may the line-up, where the crystals hardly bond.", "The joined cell has rearranged, moving an atom of Rb in RbPrSe₂ by 4.1 Å, and another search could end elsewhere.", "The crystals have begun to react or mix, and the values include that. These atoms have lost at least half of their shortest bonds to their own crystal, and are bonded to the other: 1 Se of RbPrSe₂ (from Rb to Sn)."]}, "run_times": ["structure search with the learned potential PET-MAD and D3 (212 atoms): 662 s on 16 vCPUs (AMD EPYC).", "r²SCAN+rVV10 potentials and edges of a bulk crystal in our DFT code, 2 runs (4 to 8 atoms): 6 s each on 16 vCPUs (AMD EPYC).", "HSE06 band edges of a bulk crystal in our DFT code (4 atoms): 21 s on 16 vCPUs (AMD EPYC).", "HSE06 band edges of a bulk crystal in our DFT code (8 atoms): 9 s on 16 vCPUs (AMD EPYC).", "r²SCAN+rVV10 relaxation of a slab in our DFT code, 3 runs (80 to 212 atoms): 137 to 1,574 s each on 16 vCPUs (AMD EPYC).", "r²SCAN+rVV10 single point of a slab in our DFT code (212 atoms): 476 s on 60 vCPUs (Intel Xeon).", "r²SCAN+rVV10 single point of a slab in our DFT code, 2 runs (80 to 132 atoms): 135 to 225 s each on 16 vCPUs (AMD EPYC)."]}